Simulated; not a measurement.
{"reaction": "Ti(OH)3I + H2O → Ti(OH)4 + HI", "what": "Protolysis in the gas: the OH of H2O takes the place of I on Ti, and that leaves with its H.", "about": "One reaction of two uncharged molecules in the gas. The first is a precursor for atomic layer or chemical vapour deposition, a fragment of one or the product of its earlier exchanges, and the other a co-reactant, etchant, by-product or radical that it may meet. Such reactions run where doses overlap, and are only analogues of those on a surface. The reaction was listed by rule, so the same pair may react faster in another way, and its molecules may never have been made. Each is taken as a monomer, though some, such as BH3 and many of Al's, dimerise. Formulas show which atoms are joined, and no multiple bonds.", "method": {"program": "PySCF 2.15.1, in Gaussian basis sets with density fitting. Elements beyond Kr have scalar-relativistic core potentials, and lighter ones no relativity.", "search": "The learned potential OrbMol-v2 searched each molecule's shapes, conformers and spins. It sought the path from random guesses with the bonds half made, and by drawing the free molecules together, and followed each saddle down on both sides. Isomers of one complex are taken to interconvert freely.", "structures": "The lowest few forms of each molecule and the lowest path's saddles were relaxed in ωB97X-D3(BJ), in def2-TZVP with def2-SVP on C and H. So were that path's intermediates, and the reactants' complex and the deepest one where the potential binds them by over 34 kJ/mol, in one whole spin. That functional also gave the harmonic vibrations (by finite differences), the dipoles, the Mayer bond orders and the Hirshfeld charges, whose free atoms are spherical, spin-restricted Hartree–Fock ones.", "energies": "Single points on those structures in def2-TZVPD, with no counterpoise correction. ωB97M-V is the main method, and each molecule has the spin that is lowest in it. Open shells are unrestricted, and so is a singlet saddle, pair's complex or molecule with a partly filled d shell, where ωB97X-D3(BJ) finds that lower. Those states were tested for stability only in that functional, from which the others start. The d⁰ molecules of Cr, Ru and Os were tested too, unless a doubt says otherwise, but are taken as open shells only where all four functionals prefer that by 8 kJ/mol or more, since exact exchange favours it. Other singlet molecules are restricted and untested. r²SCAN has no exact exchange, and usually puts barriers too low. Spin–orbit coupling is left out, but for the levels of free O, OH and halogen atoms, which are from separate first-order PBE0 runs in our DFT code.", "CCSD(T)": "On restricted Hartree–Fock orbitals with a frozen core, in def2-TZVPP, plus MP2's change on going to def2-QZVPP. It isn't extrapolated to a complete basis. Transition metals' outer s and p shells, and the d shells of Ga to Br and In to I, are correlated in these valence bases with no counterpoise correction, which overbinds their saddles and complexes (by up to 26 kJ/mol, or 39%, in a few tests in MP2).", "thermal_terms": "Ideal gases at 1 bar, of rigid rotors with unscaled harmonic vibrations, each in one conformer. The entropy of modes under about 100 cm⁻¹ is damped by Grimme's formula. All the methods share these terms.", "rates": "Transition-state theory from the free reactants over each saddle, with Eckart's tunnelling. That is in series with their meeting, as hard spheres 5 Å across, and with the products' parting, by detailed balance with such a meeting (or for a single product, with its falling apart at kT/h). They're forward rates, in the limit of high pressure, with any complex in a steady state. An error of 10 kJ/mol changes one eightfold at 300 °C. The shared entropies' error can be tenfold too, and isn't in the spread."}, "known_errors": ["Against measurements on small molecules, ωB97M-V missed three of our five marks. Its reaction enthalpies are off by 7 kJ/mol on average (8%) in 27 cases with no transition metal, which passed, and by 20 (24%) in 14 with one, which missed. Its 16 rates of abstraction are off threefold on average, which passed. Its 12 other rates are off twentyfold, and their changes between like cases by 106%, which missed. The worst are its only two of transition metals: Ti(NMe2)4 with NH3 is ten million times too slow, for no known reason, and Fe(CO)4 with H2, which changes spin, 20,000 times too fast. Its 20 activation energies are off by 7 kJ/mol (42%), which missed. In that order CCSD(T), which lacks that Ti case, is off by 6%, 16%, elevenfold, eightfold and 21%. Four more cases have no calculated rate. Nearly all the rates are of silanes and germanes, and none is of Mo, W, Ru, Rh or Ir, nor of an exchange between centres, a silylation, an addition to an oxo or a transfer of O.", "In 47 random cases with a rate, most of them small, a separate search from other random starts gave one over ten times higher in 1 (2%), by 300,000 times, and over ten times lower in 2.", "DFT refines only the potential's lowest saddle for a stage, unless that fails. "], "molecules": {"Ti(OH)3I": {"spin": "singlet", "reacting_bonds": ["Ti–I 2.58 Å, order 1.02"], "dipole_D": 3.49, "symmetry_number": 3}, "H2O": {"spin": "singlet", "reacting_bonds": ["H–O 0.96 Å, order 1.00"], "dipole_D": 2.05, "symmetry_number": 2}, "Ti(OH)4": {"spin": "singlet", "reacting_bonds": ["Ti–O 1.80 Å, order 1.05"], "dipole_D": 0.01, "symmetry_number": 2}, "HI": {"spin": "singlet", "reacting_bonds": ["H–I 1.61 Å, order 0.99"], "dipole_D": 0.51, "symmetry_number": 1}}, "reaction_enthalpy_at_298_K_kJ_mol": {"ωB97M-V": 17.2, "PW6B95-D3(BJ)": 24.4, "PBE0-D3(BJ)": 27.1, "r²SCAN-D4": 22.5, "CCSD(T)": 25.9, "range": "9.9 kJ/mol, 42% of their mean size", "signs": "agree"}, "of_which_zero_point_kJ_mol": -10.3, "reaction_entropy_at_298_K_J_mol_K": -4.0, "ωB97M-V_reaction_free_energy_at_1_bar_kJ_mol": {"100 °C": 18.6, "200 °C": 18.5, "300 °C": 18.4, "400 °C": 18.0}, "paths": [{"whole_spin": "singlet", "tries": 300, "path": "The lowest found. A lower one may exist.", "stages": [{"saddle_between": "the reactants' complex and the products' complex, by descents in DFT", "imaginary_mode_cm-1": "523i", "enthalpy_over_the_free_reactants_at_298_K_kJ_mol": {"ωB97M-V": 10.1, "PW6B95-D3(BJ)": 14.1, "PBE0-D3(BJ)": 5.9, "r²SCAN-D4": -1.6, "CCSD(T)": 16.0, "range": "17.6 kJ/mol, 184% of their mean size", "signs": "too near zero to tell"}, "of_which_zero_point_kJ_mol": -6.4, "entropy_at_298_K_J_mol_K": -151.4, "parting": ["Ti–I 3.68 Å, order 0.12", "H–O 1.38 Å, order 0.25"], "forming": ["Ti–O 1.91 Å, order 0.73", "H–I 1.77 Å, order 0.71"], "charge_on_the_first_reactants_atoms_e": -0.01, "structure_Å": "Ti 0.00 0.00 0.00; I -2.13 2.40 1.79; O 1.10 0.81 1.15; H 0.85 1.61 1.63; O 0.84 -1.41 -0.70; H 0.85 -1.77 -1.59; O -0.65 1.07 -1.26; H -1.06 1.94 -1.13; O -1.52 -0.55 1.01; H -1.96 0.67 1.47; H -1.51 -1.23 1.70"}], "lowest_complexes_found": [{"what": "the reactants' complex", "enthalpy_over_the_free_reactants_at_298_K_kJ_mol": {"ωB97M-V": -39.7, "PW6B95-D3(BJ)": -36.7, "PBE0-D3(BJ)": -36.3, "r²SCAN-D4": -40.6, "range": "4.3 kJ/mol, 11% of their mean size", "signs": "agree"}, "entropy_at_298_K_J_mol_K": -145.6, "parting": ["Ti–I 2.65 Å, order 0.90", "H–O 0.97 Å, order 0.95"], "forming": ["Ti–O 2.33 Å, order 0.33", "H–I 2.77 Å, order 0.04"], "charge_on_the_first_reactants_atoms_e": -0.16}]}], "rates": {"°C": [100, 200, 300, 400], "log10_rate_constant_cm3_per_molecule_and_s": {"ωB97M-V": [-15.8, -15.4, -15.0, -14.8], "PW6B95-D3(BJ)": [-16.3, -15.8, -15.4, -15.1], "PBE0-D3(BJ)": [-15.2, -14.9, -14.7, -14.5], "r²SCAN-D4": [-14.2, -14.1, -14.0, -13.9], "CCSD(T)": [-16.6, -16.0, -15.6, -15.3], "range": [2.4, 1.9, 1.6, 1.4]}, "ωB97M-V_log10_chance_per_collision": [-6.5, -6.1, -5.9, -5.7], "ωB97M-V_limited_at_300_°C_by": "a saddle", "ωB97M-V_tunnelling_factor_at_the_highest_saddle": [1.0, 1.0, 1.0, 1.0]}, "run_times": ["search over shapes, conformers and spins, with the learned potential OrbMol-v2, 4 runs (2 to 9 atoms): 7 to 32 s each on 4 vCPUs (AMD EPYC, Intel Xeon).", "ωB97X-D3(BJ) relaxations and vibrations, and single points in four functionals, in PySCF, 2 runs (8 to 9 atoms): 290 to 307 s each on 8 vCPUs (AMD EPYC).", "ωB97X-D3(BJ) relaxations and vibrations, and single points in four functionals, in PySCF, 2 runs (2 to 3 atoms): 11 to 18 s each on 4 vCPUs (AMD EPYC).", "search for a reaction's path, with the learned potential OrbMol-v2, 2 runs (11 atoms): 356 to 441 s each on 16 vCPUs (AMD EPYC).", "ωB97X-D3(BJ) saddle search and vibrations, and single points in four functionals, in PySCF (11 atoms): 1,646 s on 8 vCPUs (AMD EPYC).", "ωB97X-D3(BJ) relaxation of a complex, its vibrations, and single points in four functionals, in PySCF (11 atoms): 682 s on 8 vCPUs (Intel Xeon).", "CCSD(T) in a triple-zeta basis, and MP2 in that and a quadruple-zeta one, in PySCF, 2 runs (8 to 11 atoms): 1,950 to 2,011 s each on 16 vCPUs (AMD EPYC, Intel Xeon).", "CCSD(T) in a triple-zeta basis, and MP2 in that and a quadruple-zeta one, in PySCF, 2 runs (2 to 3 atoms): 5 s each on 4 vCPUs (AMD EPYC).", "CCSD(T) in a triple-zeta basis, and MP2 in that and a quadruple-zeta one, in PySCF (9 atoms): 1,013 s on 8 vCPUs (Intel Xeon)."]}